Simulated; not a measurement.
{"subject": "a clean grain boundary", "material": "RuAl (CsCl type)", "boundary": "Σ43 (335)[1-10] symmetric tilt boundary", "method": "Plane-wave PAW DFT in our DFT code, at 0 K, without vibrations or spin–orbit coupling. The cell is a periodic bicrystal of 108 atoms, with two equivalent boundaries about 13 Å apart. r²SCAN relaxed its atoms (to 0.01 eV/Å, from a shaken start in place of the program's test for saddles) and its third vector, with the other two held at r²SCAN's bulk lattice. The boundary's energy is the bicrystal's excess over the perfect crystal, on the same k-points in the plane. The work of separation is the energy to part one boundary into two faces in the same repeat, so it has no plastic work and no larger reconstruction. The faces are as the cut leaves them, and may keep part of the boundary. r²SCAN relaxed the faces on a coarser mesh, and their energy is on the bicrystal's. The values in PBEsol and RPBE are single points on r²SCAN's structures, scaled evenly to each method's own bulk volume. The bicrystal's mesh has 64 k-points, a Gaussian smearing of 0.15 eV is extrapolated to none, and the smooth cutoff's middle is 450 eV in r²SCAN, 450 eV in PBEsol and 450 eV in RPBE. The search for lower electronic states was on for these energies.", "search": "Potentials only proposed the structures. 3,471 trials, many with annealing, varied the grains' slide and the boundary's number of atoms, in repeats of up to 2 coincidence cells, at the crystal's own composition. Most ran on the learned potential NEP89, and the learned potential PET-MAD ranked the best. The first two searches, which were independent, did not end on the same energy. r²SCAN relaxed 5 candidates, and this is the lowest that ended soundly, or the simplest within 0.003 J/m² plus 0.7% of it. The cut is the weakest that the potential found among 97 flat and wavy ones, with the two weakest compared in r²SCAN.", "lab_check": "Our energies of conducting compounds' boundaries have no lab check, as we found no usable measurement.", "our_tests": "These are of samples from all our crystals. Of 62 boundaries searched again, about three times as long and from other seeds, 4 fell by 3 to 5% in energy and no other by over 1%. In 30, grains 1.7 times as thick changed the energy by 1.3% on average (at most 6.5%), and the excess volume by 0.03 Å (10% of its mean). Relaxing 13 again, with no symmetry and the program's own tolerances and test for saddles, left 12 within 0.5%, while one grain of the other transformed. On six, VASP's r²SCAN was within 3% of our DFT code's in the work of separation, and in the energy within 4%, or 0.003 J/m² for a twin of 0.02.", "doubts": ["Its work of separation is an upper bound, as a larger repeat or a further search may find a weaker cut.", "Some of these results are doubtful; see the notes after them."], "geometry": {"relation": "The upper grain is the lower one turned by 180° about the boundary's normal.", "disorientation_deg": 60.8, "lower_grain's_directions": {"x": "[1-10]", "y": "[55-6]"}, "r²SCAN_lattice_constants_A": [2.983, 2.983, 2.983], "in_series": ["symmetric tilt about [1-10], at 80.6° (the tilt angle, which is 0° on (001))"]}, "boundary_energy_J_m2": {"r²SCAN": 1.422, "PBEsol": 1.39, "RPBE": 1.251}, "work_of_separation_J_m2": {"r²SCAN": 4.24, "PBEsol": 4.56, "RPBE": 3.64}, "agreement": "The methods agree on the sign of the boundary's energy, and span 12% of r²SCAN's value. The methods agree on the sign of the work of separation, and span 22% of r²SCAN's value.", "r²SCAN_form": {"about": "A bond joins unlike atoms within 3.23 Å, so any between like atoms go uncounted. An atom is disturbed if its nearest shells, of twelve or more atoms, lie, as a root mean square, over a tenth of the shortest bond from their places in either grain. A hole's radius is the distance from its middle to the nearest nucleus. Counts are for one boundary.", "excess_volume_A3_per_A2": 0.26, "repeat_in_coincidence_cells": 1, "repeat's_area_A2": 58.4, "the_boundary's_plane_is": "a mirror", "disturbed_atoms_per_nm2": 32.6, "net_bonds_missing_per_nm2": 10.3, "bonds_cut_in_separation_per_nm2": 27.4, "shortest_distances_A": {"bicrystal": {"Al–Al": 2.66, "Al–Ru": 2.4, "Ru–Ru": 2.3}, "bulk": {"Al–Al": 2.98, "Al–Ru": 2.58, "Ru–Ru": 2.98}}, "roomiest_hole's_radius_A": {"bicrystal": 2.16, "bulk": 1.67}}, "r²SCAN_sites": {"about": "The 12 most disturbed of the boundary's unlike sites, and then the bulk's.", "columns": ["element", "height_over_the_boundary_A", "in_each_repeat", "bonds", "shortest_bond_A", "mean_bond_A", "voronoi_volume_A3", "bader_charge_e"], "rows": [["Al", 0.0, 1, 9, 2.58, 2.77, 16.6, 1.77], ["Al", 0.0, 1, 7, 2.4, 2.54, 13.5, 2.12], ["Ru", 0.0, 1, 8, 2.55, 2.67, 14.5, -1.98], ["Ru", 0.0, 1, 8, 2.51, 2.62, 13.6, -2.14], ["Al", 0.0, 1, 8, 2.55, 2.61, 13.9, 2.05], ["Ru", 1.15, 2, 7, 2.52, 2.6, 13.1, -1.9], ["Ru", 1.34, 2, 7, 2.55, 2.66, 14.7, -1.61], ["Al", 1.33, 2, 7, 2.47, 2.57, 13.2, 2.02], ["Ru", 1.25, 2, 7, 2.5, 2.62, 13.6, -1.67], ["Al", 1.4, 2, 7, 2.55, 2.61, 14.0, 1.94], ["Al", 1.99, 2, 7, 2.48, 2.55, 14.5, 2.04], ["Ru", 2.89, 2, 8, 2.48, 2.64, 13.8, -1.94], ["Ru", "bulk", null, 8, 2.58, 2.58, 13.3, -2.12], ["Al", "bulk", null, 8, 2.58, 2.58, 13.3, 2.12]]}, "r²SCAN_other_forms": [{"repeat_in_coincidence_cells": 1, "boundary_energy_J_m2": 1.477, "excess_volume_A3_per_A2": 0.26}, {"repeat_in_coincidence_cells": 2, "boundary_energy_J_m2": 1.513, "excess_volume_A3_per_A2": 0.27}], "r²SCAN_structure": {"about": "The relaxed bicrystal, in Cartesian Å. One boundary lies at z = 12.55, and the other at about 0.", "cell": [[4.219, 0.0, 0.0], [2.109, 13.832, 0.0], [0.0, 0.0, 25.094]], "atoms": ["Al 3.16 11.75 0.00", "Al 3.16 6.62 0.00", "Ru 3.16 9.17 0.00", "Ru 3.16 4.04 0.00", "Al 3.16 1.54 0.00", "Ru 1.05 0.51 1.15", "Ru 1.05 5.60 1.25", "Al 1.05 3.10 1.33", "Ru 5.27 10.75 1.34", "Al 5.27 8.20 1.40", "Al 5.27 13.26 1.99", "Ru 3.16 2.08 2.34", "Ru 3.16 7.21 2.50", "Al 3.16 4.65 2.53", "Al 3.16 9.77 2.63", "Ru 3.16 12.31 2.89", "Al 1.05 1.20 3.58", "Ru 1.05 3.76 3.71", "Al 1.05 6.31 3.79", "Ru 5.27 8.85 3.86", "Al 5.27 11.39 4.06", "Ru 3.16 0.14 4.48", "Al 3.16 2.75 4.84", "Ru 3.16 5.34 4.98", "Al 3.16 7.89 5.04", "Ru 3.16 10.44 5.20", "Al 3.16 13.01 5.53", "Ru 1.05 1.79 5.96", "Al 1.05 4.35 6.19", "Ru 1.05 6.92 6.27", "Al 5.27 9.48 6.36", "Ru 5.27 12.04 6.58", "Al 3.16 0.82 7.02", "Ru 3.16 3.39 7.35", "Al 3.16 5.94 7.51", "Ru 3.16 8.49 7.56", "Al 3.16 11.08 7.71", "Ru 3.16 13.69 8.07", "Al 1.05 2.44 8.49", "Ru 1.05 4.98 8.69", "Al 5.27 7.52 8.76", "Ru 5.27 10.07 8.84", "Al 5.27 12.63 8.96", "Ru 3.16 1.52 9.66", "Al 3.16 4.06 9.92", "Al 3.16 9.18 10.02", "Ru 3.16 6.62 10.05", "Ru 3.16 11.75 10.21", "Al 1.05 0.57 10.55", "Al 1.05 5.63 11.15", "Ru 1.05 3.08 11.20", "Al 5.27 10.73 11.22", "Ru 5.27 8.23 11.29", "Ru 5.27 13.32 11.40", "Al 3.16 2.08 12.55", "Al 3.16 7.21 12.55", "Ru 3.16 4.66 12.55", "Ru 3.16 9.79 12.55", "Al 3.16 12.29 12.55", "Ru 5.27 13.32 13.70", "Ru 5.27 8.23 13.80", "Al 5.27 10.73 13.88", "Ru 1.05 3.08 13.89", "Al 1.05 5.63 13.94", "Al 1.05 0.57 14.54", "Ru 3.16 11.75 14.89", "Ru 3.16 6.62 15.04", "Al 3.16 9.18 15.07", "Al 3.16 4.06 15.18", "Ru 3.16 1.52 15.44", "Al 5.27 12.63 16.13", "Ru 5.27 10.07 16.26", "Al 5.27 7.52 16.33", "Ru 1.05 4.98 16.40", "Al 1.05 2.44 16.61", "Ru 3.16 13.69 17.02", "Al 3.16 11.08 17.39", "Ru 3.16 8.49 17.53", "Al 3.16 5.94 17.58", "Ru 3.16 3.39 17.75", "Al 3.16 0.82 18.07", "Ru 5.27 12.04 18.51", "Al 5.27 9.48 18.74", "Ru 1.05 6.92 18.82", "Al 1.05 4.35 18.90", "Ru 1.05 1.79 19.13", "Al 3.16 13.01 19.57", "Ru 3.16 10.44 19.89", "Al 3.16 7.89 20.06", "Ru 3.16 5.34 20.11", "Al 3.16 2.75 20.25", "Ru 3.16 0.14 20.62", "Al 5.27 11.39 21.03", "Ru 5.27 8.85 21.24", "Al 1.05 6.31 21.31", "Ru 1.05 3.76 21.38", "Al 1.05 1.20 21.51", "Ru 3.16 12.31 22.20", "Al 3.16 9.77 22.46", "Al 3.16 4.65 22.57", "Ru 3.16 7.21 22.60", "Ru 3.16 2.08 22.75", "Al 5.27 13.26 23.10", "Al 5.27 8.20 23.70", "Ru 5.27 10.75 23.75", "Al 1.05 3.10 23.76", "Ru 1.05 5.60 23.84", "Ru 1.05 0.51 23.94"]}, "notes_on_the_results": {"doubts": ["The grains are distorted even in their middles (an atom's neighbours lie up to 0.15 Å from their places), so the two boundaries interact. ", "Its other forms may differ from it only in their grains' thickness.", "In r²SCAN, PBEsol and RPBE the cleaved cell is spin-polarised."]}, "run_times": ["search for the boundary's low forms, on the learned potential NEP89 (in LAMMPS) and the learned potential PET-MAD, 4 runs: 659 to 1,606 s each on 16 vCPUs (AMD EPYC, Intel Xeon).", "r²SCAN relaxation of the bulk, in our DFT code (2 atoms): 21 s on 16 vCPUs (AMD EPYC).", "r²SCAN relaxation of one form of the boundary, with single points of it and of the perfect crystal, in our DFT code, 4 runs (104 to 108 atoms): 320 to 500 s each on 16 vCPUs (AMD EPYC, Intel Xeon).", "r²SCAN relaxation of one form of the boundary, with single points of it and of the perfect crystal, in our DFT code (216 atoms): 518 s on 32 vCPUs (Intel Xeon).", "r²SCAN single points of the bicrystal and the perfect crystal, in our DFT code, 3 runs (108 to 216 atoms): 841 to 10,816 s each on 32 vCPUs (AMD EPYC, Intel Xeon).", "search for the weakest cut, on the learned potential PET-MAD (108 atoms): 98 s on 16 vCPUs (AMD EPYC).", "r²SCAN relaxation and single point of the cleaved cell, in our DFT code, 2 runs (108 atoms): 6,562 to 6,767 s each on 32 vCPUs (AMD EPYC).", "PBEsol relaxation of the bulk, in our DFT code (2 atoms): 11 s on 16 vCPUs (AMD EPYC).", "PBEsol single points of the bicrystal and the perfect crystal, in our DFT code (108 atoms): 887 s on 16 vCPUs (Intel Xeon).", "PBEsol single point of the cleaved cell, in our DFT code (108 atoms): 846 s on 32 vCPUs (AMD EPYC).", "RPBE relaxation of the bulk, in our DFT code (2 atoms): 16 s on 16 vCPUs (AMD EPYC).", "RPBE single points of the bicrystal and the perfect crystal, in our DFT code (108 atoms): 468 s on 16 vCPUs (AMD EPYC).", "RPBE single point of the cleaved cell, in our DFT code (108 atoms): 771 s on 32 vCPUs (AMD EPYC)."]}